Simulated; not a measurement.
{"series": "Sn in place of Co at the dislocations of Co", "what_changes": "the dislocation", "about": "These values are gathered from the members' own records, and the series may have further members that aren't given here. A pair of members is compared in the methods that have both. The methods disagree on it if two put it in opposite orders, each by more than any stated margin, and it's otherwise too close to tell if one is within that margin. Signs are counted likewise. A percentage is null where the mean size is within the margin. Agreement between methods doesn't show that they're right.", "quantities": [{"quantity": "the binding energy at the best place found, in eV (positive for attraction)", "methods_and_checks": ["Plane-wave PAW DFT, on periodic arrays of dislocations 1 to 4 nm apart. PBEsol relaxed the structures, or RPBE those of Fe, Co and Ni, and the other methods are single points. This kind of calculation narrowly missed its check against measurements. r²SCAN gave 9 of 13 bindings within a factor of 1.5 (median error 18%), while H in Al, N in Fe, O in Ta and Ag in Al were 36 to 70% too weak. Differences between like cases had 13 of 16 signs right, but a median error of 53%, where 50% was allowed. That covers only the hosts Al, Fe, Ni, Cu, Ag, Ta and W."], "members": [{"member": "basal ⟨a⟩ edge dislocation", "note": "Its record lists doubts.", "RPBE": 0.6}, {"member": "prismatic ⟨a⟩ edge dislocation", "note": "Its record lists doubts."}]}]}